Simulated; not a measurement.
{"series": "Whole layers on Ni(100)", "what_changes": "the metal", "about": "These values are gathered from the members' own records, and the series may have further members that aren't given here. A pair of members is compared in the methods that have both. The methods disagree on it if two put it in opposite orders, each by more than any stated margin, and it's otherwise too close to tell if one is within that margin. Signs are counted likewise. A percentage is null where the mean size is within the margin. Agreement between methods doesn't show that they're right.", "quantities": [{"quantity": "layer 1's energy per atom over the bulk metal, in eV", "methods_and_checks": ["Slab DFT in our DFT code, on pseudomorphic layers in the face's smallest cell, whose stacking r²SCAN+rVV10 chose and each method relaxed (VASP's values are single points). A negative first layer wets. This method missed our own mark against measurements. In r²SCAN+rVV10 the first layer's sign gave the observed growth in 29 of 35 pairs, and wrongly said 'wets' in 1 and 'does not wet' in 5, while guessing that metals alone are wetted gets 29. Most of the latter misses are cobalt's. Real growth needn't be in equilibrium, and no nitride or carbide was among those pairs. On twelve of their own faces, metals' layers, which should be zero, were within 0.04 eV of it (about 1% of their cohesive energies). The smallest cell can hold a layer that isn't stable. "], "members": [{"member": "Co", "note": "Its own record lists doubts.", "r²SCAN+rVV10": 0.02, "PBEsol": 0.15, "rev-vdW-DF2": 0.15, "RPBE": 0.13}, {"member": "Cu", "note": "Its own record lists doubts.", "r²SCAN+rVV10": -0.24, "PBEsol": -0.26, "rev-vdW-DF2": -0.26, "RPBE": -0.23}, {"member": "Os", "note": "Its own record lists doubts.", "r²SCAN+rVV10": 1.0, "PBEsol": 0.93, "rev-vdW-DF2": 0.91, "RPBE": 0.88}, {"member": "Rh", "note": "Its own record lists doubts.", "r²SCAN+rVV10": 0.21, "PBEsol": 0.26, "rev-vdW-DF2": 0.26, "RPBE": 0.2}, {"member": "Ru", "note": "Its own record lists doubts.", "r²SCAN+rVV10": 0.6, "PBEsol": 0.58, "rev-vdW-DF2": 0.58, "RPBE": 0.56}, {"member": "V", "note": "Its own record lists doubts.", "r²SCAN+rVV10": 0.11, "PBEsol": 0.05, "rev-vdW-DF2": 0.09, "RPBE": 0.17}], "agreement": {"margin": 0.04, "PBEsol against r²SCAN+rVV10": {"on_each_member's_sign": {"agree": 5, "disagree": 0, "too_close_to_tell": 1}, "on_each_pair's_order": {"agree": 14, "disagree": 1}, "mean_difference": 0.00167, "mean_absolute_difference_as_percent_of_the_mean_size": 16.1, "mean_absolute_difference_in_changes_between_members_as_percent_of_their_mean_size": 16.5}, "rev-vdW-DF2 against r²SCAN+rVV10": {"on_each_member's_sign": {"agree": 5, "disagree": 0, "too_close_to_tell": 1}, "on_each_pair's_order": {"agree": 14, "disagree": 1}, "mean_difference": 0.005, "mean_absolute_difference_as_percent_of_the_mean_size": 15.1, "mean_absolute_difference_in_changes_between_members_as_percent_of_their_mean_size": 16.3}, "RPBE against r²SCAN+rVV10": {"on_each_member's_sign": {"agree": 5, "disagree": 0, "too_close_to_tell": 1}, "on_each_pair's_order": {"agree": 13, "disagree": 0, "too_close_to_tell": 2}, "mean_difference": 0.00167, "mean_absolute_difference_as_percent_of_the_mean_size": 16.1, "mean_absolute_difference_in_changes_between_members_as_percent_of_their_mean_size": 18.3}}}, {"quantity": "layer 2's energy per atom over the bulk metal, in eV", "methods_and_checks": ["Slab DFT in our DFT code, on pseudomorphic layers in the face's smallest cell, whose stacking r²SCAN+rVV10 chose and each method relaxed (VASP's values are single points). A negative first layer wets. This method missed our own mark against measurements. In r²SCAN+rVV10 the first layer's sign gave the observed growth in 29 of 35 pairs, and wrongly said 'wets' in 1 and 'does not wet' in 5, while guessing that metals alone are wetted gets 29. Most of the latter misses are cobalt's. Real growth needn't be in equilibrium, and no nitride or carbide was among those pairs. On twelve of their own faces, metals' layers, which should be zero, were within 0.04 eV of it (about 1% of their cohesive energies). The smallest cell can hold a layer that isn't stable. "], "members": [{"member": "Co", "note": "Its own record lists doubts.", "r²SCAN+rVV10": -0.11, "PBEsol": -0.01, "rev-vdW-DF2": -0.01, "RPBE": -0.03}, {"member": "Cu", "note": "Its own record lists doubts.", "r²SCAN+rVV10": 0.01, "PBEsol": 0.01, "rev-vdW-DF2": 0.01, "RPBE": 0.01}, {"member": "Os", "note": "Its own record lists doubts.", "r²SCAN+rVV10": 1.28, "PBEsol": 1.23, "rev-vdW-DF2": 1.14, "RPBE": 0.93}, {"member": "Rh", "note": "Its own record lists doubts.", "r²SCAN+rVV10": 0.5, "PBEsol": 0.45, "rev-vdW-DF2": 0.42, "RPBE": 0.36}, {"member": "Ru", "note": "Its own record lists doubts.", "r²SCAN+rVV10": 0.72, "PBEsol": 0.69, "rev-vdW-DF2": 0.64, "RPBE": 0.53}, {"member": "V", "note": "Its own record lists doubts.", "r²SCAN+rVV10": -0.22, "PBEsol": -0.21, "rev-vdW-DF2": -0.21, "RPBE": -0.2}], "agreement": {"margin": 0.04, "PBEsol against r²SCAN+rVV10": {"on_each_member's_sign": {"agree": 4, "disagree": 0, "too_close_to_tell": 2}, "on_each_pair's_order": {"agree": 14, "disagree": 0, "too_close_to_tell": 1}, "mean_difference": -0.00333, "mean_absolute_difference_as_percent_of_the_mean_size": 8.5, "mean_absolute_difference_in_changes_between_members_as_percent_of_their_mean_size": 9.2}, "rev-vdW-DF2 against r²SCAN+rVV10": {"on_each_member's_sign": {"agree": 4, "disagree": 0, "too_close_to_tell": 2}, "on_each_pair's_order": {"agree": 14, "disagree": 0, "too_close_to_tell": 1}, "mean_difference": -0.0317, "mean_absolute_difference_as_percent_of_the_mean_size": 14.4, "mean_absolute_difference_in_changes_between_members_as_percent_of_their_mean_size": 14.8}, "RPBE against r²SCAN+rVV10": {"on_each_member's_sign": {"agree": 4, "disagree": 0, "too_close_to_tell": 2}, "on_each_pair's_order": {"agree": 14, "disagree": 0, "too_close_to_tell": 1}, "mean_difference": -0.0967, "mean_absolute_difference_as_percent_of_the_mean_size": 27.5, "mean_absolute_difference_in_changes_between_members_as_percent_of_their_mean_size": 27.9}}}, {"quantity": "the first layer buried under the substrate's top one, over lying on it, in eV per atom", "methods_and_checks": ["Slab DFT in our DFT code, on pseudomorphic layers in the face's smallest cell, whose stacking r²SCAN+rVV10 chose and each method relaxed (VASP's values are single points). A negative first layer wets. This method missed our own mark against measurements. In r²SCAN+rVV10 the first layer's sign gave the observed growth in 29 of 35 pairs, and wrongly said 'wets' in 1 and 'does not wet' in 5, while guessing that metals alone are wetted gets 29. Most of the latter misses are cobalt's. Real growth needn't be in equilibrium, and no nitride or carbide was among those pairs. On twelve of their own faces, metals' layers, which should be zero, were within 0.04 eV of it (about 1% of their cohesive energies). The smallest cell can hold a layer that isn't stable. "], "members": [{"member": "Co", "note": "Its own record lists doubts.", "r²SCAN+rVV10": -0.09, "PBEsol": -0.21, "rev-vdW-DF2": -0.2, "RPBE": -0.19}, {"member": "Cu", "note": "Its own record lists doubts.", "r²SCAN+rVV10": 0.39, "PBEsol": 0.42, "rev-vdW-DF2": 0.41, "RPBE": 0.4}, {"member": "Os", "note": "Its own record lists doubts.", "r²SCAN+rVV10": -0.13, "PBEsol": -0.19, "rev-vdW-DF2": -0.2, "RPBE": -0.26}, {"member": "Rh", "note": "Its own record lists doubts.", "r²SCAN+rVV10": 0.17, "PBEsol": 0.12, "rev-vdW-DF2": 0.1, "RPBE": 0.09}, {"member": "Ru", "note": "Its own record lists doubts.", "r²SCAN+rVV10": -0.01, "PBEsol": -0.07, "rev-vdW-DF2": -0.09, "RPBE": -0.12}, {"member": "V", "note": "Its own record lists doubts.", "r²SCAN+rVV10": -0.52, "PBEsol": -0.59, "rev-vdW-DF2": -0.63, "RPBE": -0.65}], "agreement": {"margin": 0.04, "PBEsol against r²SCAN+rVV10": {"on_each_member's_sign": {"agree": 5, "disagree": 0, "too_close_to_tell": 1}, "on_each_pair's_order": {"agree": 14, "disagree": 0, "too_close_to_tell": 1}, "mean_difference": -0.055, "mean_absolute_difference_as_percent_of_the_mean_size": 29.8, "mean_absolute_difference_in_changes_between_members_as_percent_of_their_mean_size": 14.6}, "rev-vdW-DF2 against r²SCAN+rVV10": {"on_each_member's_sign": {"agree": 5, "disagree": 0, "too_close_to_tell": 1}, "on_each_pair's_order": {"agree": 14, "disagree": 0, "too_close_to_tell": 1}, "mean_difference": -0.07, "mean_absolute_difference_as_percent_of_the_mean_size": 35.1, "mean_absolute_difference_in_changes_between_members_as_percent_of_their_mean_size": 14.1}, "RPBE against r²SCAN+rVV10": {"on_each_member's_sign": {"agree": 5, "disagree": 0, "too_close_to_tell": 1}, "on_each_pair's_order": {"agree": 14, "disagree": 0, "too_close_to_tell": 1}, "mean_difference": -0.09, "mean_absolute_difference_as_percent_of_the_mean_size": 42.7, "mean_absolute_difference_in_changes_between_members_as_percent_of_their_mean_size": 15.6}}}]}